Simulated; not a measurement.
{"property": "cleavage", "host": "Ir", "plane": [1, 1, 1], "guest": "Sb", "site": "Ir", "cells": 4, "method": "r²SCAN in VASP 6.6.1 (a patched build), with plane waves and PAW.", "no_result": "The electrons didn't converge in any of the structures that were tried.", "run_times": ["r²SCAN relaxation of the crystal, in VASP (1 atoms): 229 s on 16 vCPUs (AMD EPYC).", "a search of cuts and their faces on the learned potential PET-MAD (7 atoms): 72 s on 16 vCPUs (Intel Xeon).", "r²SCAN relaxation of a slab, in VASP (7 atoms): 129 s on 16 vCPUs (AMD EPYC).", "r²SCAN trial of moments, in VASP (7 atoms): 237 s on 16 vCPUs (Intel Xeon).", "r²SCAN relaxation of a slab, from a shake, in VASP (7 atoms): 463 s on 16 vCPUs (Intel Xeon).", "a search of faces in a wider cell on the learned potential PET-MAD (28 atoms): 228 s on 16 vCPUs (AMD EPYC).", "r²SCAN relaxation of a slab, in VASP (28 atoms): 318 s on 32 vCPUs (AMD EPYC).", "r²SCAN trial of moments, in VASP (28 atoms): 802 s on 32 vCPUs (AMD EPYC).", "r²SCAN relaxation of a slab, from a shake, in VASP (28 atoms): 2,228 s on 32 vCPUs (AMD EPYC).", "a search of a guest's sites on the learned potential PET-MAD (28 atoms): 225 s on 16 vCPUs (Intel Xeon).", "r²SCAN single point of the closed cell, in VASP, 2 runs (28 atoms): 291 to 588 s each on 32 vCPUs (AMD EPYC).", "r²SCAN single point of a slab, in VASP, 2 runs (28 atoms): 867 to 1,783 s each on 32 vCPUs (AMD EPYC, Intel Xeon).", "r²SCAN single point of a partly opened cut, in VASP, 6 runs (28 atoms): 610 to 1,535 s each on 32 vCPUs (AMD EPYC, Intel Xeon).", "PBEsol relaxation of the crystal, in VASP (1 atoms): 30 s on 16 vCPUs (AMD EPYC).", "PBEsol single point of the closed cell, in VASP (28 atoms): 295 s on 32 vCPUs (AMD EPYC).", "PBEsol single point of a slab, in VASP, 2 runs (28 atoms): 320 to 341 s each on 32 vCPUs (AMD EPYC, Intel Xeon).", "PBEsol single point of a partly opened cut, in VASP (28 atoms): 283 s on 32 vCPUs (Intel Xeon).", "RPBE relaxation of the crystal, in VASP (1 atoms): 33 s on 16 vCPUs (AMD EPYC).", "RPBE single point of the closed cell, in VASP (28 atoms): 279 s on 32 vCPUs (AMD EPYC).", "RPBE single point of a slab, in VASP, 2 runs (28 atoms): 313 to 448 s each on 32 vCPUs (AMD EPYC, Intel Xeon).", "RPBE single point of a partly opened cut, in VASP (28 atoms): 412 s on 32 vCPUs (AMD EPYC).", "r²SCAN+rVV10 single point of the closed cell, in VASP (28 atoms): 389 s on 32 vCPUs (Intel Xeon).", "r²SCAN+rVV10 single point of a slab, in VASP, 2 runs (28 atoms): 949 to 1,079 s each on 32 vCPUs (AMD EPYC, Intel Xeon).", "r²SCAN+rVV10 single point of a partly opened cut, in VASP (28 atoms): 936 s on 32 vCPUs (Intel Xeon).", "a relaxation, in VASP, with no result, 2 runs: 7,779 to 14,044 s each on 32 vCPUs (AMD EPYC, Intel Xeon)."]}